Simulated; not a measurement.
{"formula": "NaCeP2S6", "space_group": "P-1", "property": "orbital make-up of the electronic states", "method": {"name": "r²SCAN, with Löwdin's projections of the states", "program": "our DFT code", "known_error": "In our tests on 61 crystals, our DFT code and VASP agreed within 0.05 eV on a centre and 1 point on a share nine times in ten, but another choice of orbitals often changes a share by 10 to 60% of itself, and typically moves a centre by 0.1 eV, or by 0.3 for an early metal's d and 0.7 for a metal's p."}, "notes": ["Our DFT code projects the states on free atoms' orbitals, made orthogonal by Löwdin's method, and our own script averages over energy, so counts and shares are approximate.", "A shell's centre is the mean energy of the middle 80% of its filled states, over all its element's atoms, and its marks are the means around their 10% and 90% points. Its count includes its share of the bonds, so a formally empty shell has one too.", "Energies are from the valence-band top, and states are counted down to −12 eV, or −17 for Ce 5d, P 3p and S 3p. A shell may have gaps between its marks, so its centre is a mean and needn't be a level. Weight in a distant band can pull a mark far out, and the centre too.", "The shares of the highest filled and the lowest empty state are means over any states that are degenerate with them. Those within 0.3 eV can differ, since a flatter band nearby can outweigh that state.", "The rest of the states lies in shells that aren't named, such as most elements' outer s, or in no orbital, as between the atoms. Most metals' empty p shells aren't projected on, so their neighbours' counts and shares take in part of that weight.", "The d shell of Ce is wide enough to take in part of the neighbours' states, so its weight in the filled states can be too high.", "These states are calculated without spin–orbit coupling, which would split Ce 4f.", "The remaining notes are on the crystal's structure and ground state.", "r²SCAN leaves the 4f electron of trivalent Ce at the Fermi level, which can make an insulator a metal. A partly filled 4f shell has several states in r²SCAN, and a calculation can end in one that is up to 0.1 eV per atom above the lowest.", "r²SCAN can choose the wrong magnetic order, or give one to a crystal that really has none."], "caution": "The crystal's structure or ground state is in some doubt; see the notes after the results.", "values": {"filled_shells": {"Ce 5d": {"electrons_per_atom": 1.7, "centre_eV": null, "lower_mark_eV": null, "upper_mark_eV": -2.0}, "Ce 4f": {"electrons_per_atom": 1.2, "centre_eV": -0.23, "lower_mark_eV": -2.2, "upper_mark_eV": 0.0}, "P 3p": {"electrons_per_atom": 2.9, "centre_eV": null, "lower_mark_eV": null, "upper_mark_eV": -4.0}, "S 3p": {"electrons_per_atom": 4.6, "centre_eV": -3.2, "lower_mark_eV": -6.4, "upper_mark_eV": -1.7}}, "shares_within_0.3_eV_of_the_valence_band_top_percent": {"Ce 4f": 98, "S 3p": 1}, "shares_within_0.3_eV_of_the_conduction_band_bottom_percent": {"Ce 4f": 96, "S 3p": 2, "Ce 5d": 1, "the rest": 1}, "shares_of_the_highest_filled_state_percent": {"Ce 4f": 97, "S 3p": 2}, "shares_of_the_lowest_empty_state_percent": {"Ce 4f": 95, "S 3p": 1, "P 3p": 1, "Ce 5d": 1, "the rest": 2}, "other_spins_edge_below_the_valence_band_top_eV": 1.16, "other_spins_edge_above_the_conduction_band_bottom_eV": 0.73, "top_and_bottom_have_opposite_spins": false}, "structure": {"cell": {"a": 7.051, "b": 7.322, "c": 9.31, "alpha": 87.42, "beta": 87.11, "gamma": 87.46}, "sites": [["Na", "2i", 0.0231, 0.0974, 0.2204], ["Ce", "2i", 0.4848, 0.6159, 0.25], ["P", "2i", 0.1423, 0.5399, 0.5324], ["P", "2i", 0.4362, 0.8935, 0.9373], ["S", "2i", 0.1272, 0.5369, 0.75], ["S", "2i", 0.1909, 0.7856, 0.4362], ["S", "2i", 0.2086, 0.8063, 0.0587], ["S", "2i", 0.3269, 0.3379, 0.4604], ["S", "2i", 0.3557, 0.3099, 0.0628], ["S", "2i", 0.3764, 0.0093, 0.7442]], "relaxed_in": "r²SCAN", "starting_structure": "a guess, made by putting other elements into another crystal's structure, and relaxing or resizing it with learned potentials"}, "ground_state": {"method": "r²SCAN", "program": "our DFT code", "energy_above_hull_meV_per_atom": 0, "magnetic_order": "ferromagnetic", "kind_of_order_is_decided_in_this_method": false}, "notes_on_the_results": {"notes": ["Part of Ce 5d lies far down, among the s bands, which pull its lower mark down to −12.7 eV, and can pull its centre too, which comes out at −4.27 eV, so neither is given as a value.", "Part of P 3p lies far down, among the s bands, which pull its lower mark down to −13.8 eV, and can pull its centre too, which comes out at −8.07 eV, so neither is given as a value.", "The remaining notes are on the crystal's structure and ground state.", "The magnetic order is undecided, since the lowest states are too close to rank with confidence.", "The gap depends on the order: in r²SCAN and on the same k-points, another state, with opposed spins and no net moment, has a gap that is 0.06 eV wider.", "Beside the open 4f shell of trivalent Ce, the gap in r²SCAN usually opens at the 4f levels, and one of this size was typically a third of HSE06's in our tests."]}, "run_times": {"this_property": ["Our DFT code, r²SCAN single point with density of states (20 atoms, 48 k-points, 384-point k-mesh for the density of states, spin-polarised): 7.8 min on 16 vCPUs (Intel Xeon)."]}}